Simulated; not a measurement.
{"formula": "LiAc4AuO8", "space_group": "Cmmm", "property": "Bader charges", "method": {"name": "r²SCAN, with Bader's analysis of the density", "program": "our DFT code", "known_error": "In our tests on over 100 crystals, our DFT code's and VASP's mean charges of an element differed by 0.01 e in the median, and by about 0.3 e at most, in perchlorates, where our DFT code's match a calculation with all the electrons."}, "notes": ["Sites are numbered by element in the order of the structure's list, and are given only where an element's atoms differ by 0.05 e or more.", "A Bader charge is not an oxidation state: in a salt it's usually smaller, and in an alloy it also counts how the atoms share the space.", "Our own script averages the atoms' charges, and gives any maximum of the density on a bond between two like atoms of a non-metal or metalloid to those atoms.", "The values leave out spin–orbit coupling.", "The remaining notes are on the crystal's structure and ground state.", "In our tests on compounds of Rh, Ir, Pd, Pt or Au with oxygen or a halogen, the gap in r²SCAN was typically 30 to 50% narrower than HSE06's, which may itself be too wide."], "structure": {"cell": {"a": 5.905, "b": 13.038, "c": 5.906}, "sites": [["Li", "2a", 0, 0, 0], ["Au", "2c", 0.5, 0, 0.5], ["Ac", "4i", 0, 0.3521, 0], ["Ac", "4j", 0, 0.1486, 0.5], ["O", "8m", 0.25, 0.25, 0.249], ["O", "8o", 0.2562, 0, 0.2566]], "relaxed_in": "r²SCAN", "starting_structure": "a guess, made by putting other elements into another crystal's structure, and relaxing or resizing it with learned potentials"}, "values": {"mean_charges_e": {"Li": 0.91, "Au": 0.95, "Ac": 2.24, "O": -1.35}, "charges_of_unlike_sites_e": {"O1": -1.45, "O2": -1.25}, "mean_basin_volumes_Å3": {"Li": 4.0, "Au": 18.8, "Ac": 21.4, "O": 14.9}}, "ground_state": {"method": "r²SCAN", "program": "our DFT code", "energy_above_hull_meV_per_atom": 0, "magnetic_order": "none"}, "run_times": {"this_property": ["Our DFT code, r²SCAN single point with Bader charges (14 atoms, 200 k-points): 43 s on 4 vCPUs (Intel Xeon)."]}}